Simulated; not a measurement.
{"property": "wetting of a surface by a metal: the energies of its first pseudomorphic layers", "metal": "Ag", "substrate": "Al(110)", "series": ["Whole layers on Al(110), by the metal", "Whole layers of Ag, by the substrate"], "slab": "The slab was cut from the bulk crystal, and its lowest 3 atoms are held. Its cell has 11 atoms.", "method": "Plane-wave PAW DFT, with a dipole correction, a 17×12 k-mesh shifted off Γ and 0.15 eV of Gaussian smearing, from which the energies are extrapolated to none. r²SCAN+rVV10 (cutoff 450 eV) chose the structures. PBEsol (420 eV), rev-vdW-DF2 (420 eV) and RPBE (420 eV) relaxed those again wherever they give a value, with no wider search. Each of these has its own lattice constant. In the DFT code each final energy had a search for lower electronic states with collinear spins, which doesn't try every magnetic order. There is no spin–orbit, zero-point or thermal term, and no vibrations were calculated. The free atom is in each method's lowest state, which needn't be the real atom's.", "search": "Each layer has one atom in the face's smallest cell. It was relaxed from each deep hollow of the best stack so far. The stacks of two and three were also built whole on the clean slab, with each layer in either of its two deepest places, and relaxed. Each method then relaxed the best again from a shifted start with no symmetry, while the other places may be saddles. The buried layer began as the first, with its atom and the substrate's top one swapped. The face's smallest cell allows nothing with a longer period, such as a slightly denser or looser layer, a dislocation, a ripple, or an alloy or antiferromagnetic order within a layer, any of which could lie lower. The clean face is unreconstructed too, which favours wetting where the real one reconstructs.", "definitions": "A layer's energy is the best stack's with it less the best without it, for each atom, over the unstrained bulk metal. If the first is negative, a whole layer is lower than large islands on this bare surface, so the metal wets it in equilibrium. If it's positive, this pseudomorphic layer alone doesn't wet.", "known_errors": "This method missed our own mark against measurements. In r²SCAN+rVV10 the first layer's sign gave the observed growth in 29 of 35 pairs, and wrongly said 'wets' in 1 and 'does not wet' in 5, while guessing that metals alone are wetted gets 29. Most of the latter misses are cobalt's. Real growth needn't be in equilibrium, and no nitride or carbide was among those pairs. On twelve of their own faces, metals' layers, which should be zero, were within 0.04 eV of it (about 1% of their cohesive energies). The smallest cell can hold a layer that isn't stable. ", "layers'_energies_over_the_bulk_metal_eV": {"layer 1": {"r²SCAN+rVV10": -0.06, "PBEsol": -0.23, "rev-vdW-DF2": -0.14, "RPBE": -0.27}, "layer 2": {"r²SCAN+rVV10": 0.14, "PBEsol": 0.11, "rev-vdW-DF2": 0.11, "RPBE": 0.08}, "layer 3": {"r²SCAN+rVV10": 0.01, "PBEsol": 0.0, "rev-vdW-DF2": 0.0, "RPBE": 0.01}}, "agreement_on_the_sign": {"layer 1": "all 4 methods agree", "layer 2": "all 4 methods agree", "layer 3": "too close to tell, as a value is within 0.04 eV of zero"}, "first_layer's_change_of_the_surface_energy_J_per_m2": {"r²SCAN+rVV10": -0.08, "PBEsol": -0.32, "rev-vdW-DF2": -0.19, "RPBE": -0.37}, "first_layer's_binding_against_free_atoms_eV": {"r²SCAN+rVV10": 3.23, "PBEsol": 3.32, "rev-vdW-DF2": 2.91, "RPBE": 2.28}, "first_layer_buried_under_the_substrate's_top_layer_over_lying_on_it_eV": {"r²SCAN+rVV10": 0.12, "PBEsol": 0.13, "rev-vdW-DF2": 0.1, "RPBE": 0.25}, "free_atom's_unpaired_electrons": {"r²SCAN+rVV10": 1.0, "PBEsol": 1.0, "rev-vdW-DF2": 1.0, "RPBE": 1.0}, "bulk_metal_cohesive_energy_eV": {"r²SCAN+rVV10": 3.17, "PBEsol": 3.09, "rev-vdW-DF2": 2.77, "RPBE": 2.02}, "in_r²SCAN+rVV10": {"surface_cell_ang": [[2.821, 0.0], [0.0, 3.99]], "bulk_metal": "fcc, with a = 4.077 Å", "principal_strains_of_the_layers_percent": {"against its own fcc (110)": [-2.1, -2.1]}, "clean_slab": {"work_function_eV": 4.1}, "with 1 layer": {"neighbours_beneath_from_the_first_layer_up": ["4 Al at 2.71 Å and 1 Al at 2.72 Å, and straight above Al at a depth of 2.72 Å"], "Hirshfeld_moments_from_the_first_layer_up_muB": [0.0], "top_layer's_d_band_centre_within_-10_to_8_eV_of_the_Fermi_level_eV": -5.12, "work_function_eV": 4.32, "atoms_ang": ["Al 0.000 0.000 2.000", "Al 1.410 1.995 3.410", "Al 0.000 0.000 4.821", "Al 1.410 1.995 6.217", "Al 0.000 0.000 7.648", "Al 1.410 1.995 9.076", "Al 0.000 0.000 10.502", "Al 1.410 1.995 11.895", "Al 0.000 0.000 13.334", "Al 1.410 1.995 14.683", "Al 0.000 0.000 16.235", "Ag 1.410 1.995 17.403"]}, "with 2 layers": {"neighbours_beneath_from_the_first_layer_up": ["5 Al at 2.79 Å, and straight above Al at a depth of 2.79 Å", "1 Al at 2.78 Å and 4 Ag at 2.83 Å, and straight above Al at a depth of 2.78 Å"], "Hirshfeld_moments_from_the_first_layer_up_muB": [0.0, 0.0], "top_layer's_d_band_centre_within_-10_to_8_eV_of_the_Fermi_level_eV": -4.61, "work_function_eV": 4.0, "atoms_ang": ["Al 0.000 0.000 2.000", "Al 1.410 1.995 3.410", "Al 0.000 0.000 4.821", "Al 1.410 1.995 6.218", "Al 0.000 0.000 7.647", "Al 1.410 1.995 9.065", "Al 0.000 0.000 10.482", "Al 1.410 1.995 11.890", "Al 0.000 0.000 13.316", "Al 1.410 1.994 14.701", "Al 0.000 0.000 16.140", "Ag 1.410 1.994 17.490", "Ag 2.821 3.989 18.917"]}, "with 3 layers": {"neighbours_beneath_from_the_first_layer_up": ["5 Al at 2.76 Å, and straight above Al at a depth of 2.76 Å", "1 Al at 2.86 Å and 4 Ag at 2.91 Å, and straight above Al at a depth of 2.86 Å", "4 Ag at 2.81 Å and 1 Ag at 2.96 Å, and straight above Ag at a depth of 2.96 Å"], "Hirshfeld_moments_from_the_first_layer_up_muB": [0.0, 0.0, 0.0], "top_layer's_d_band_centre_within_-10_to_8_eV_of_the_Fermi_level_eV": -4.29, "work_function_eV": 4.3, "atoms_ang": ["Al 0.000 0.000 2.000", "Al 1.410 1.995 3.410", "Al 0.000 0.000 4.821", "Al 1.410 1.995 6.222", "Al 0.000 0.000 7.653", "Al 1.410 1.995 9.077", "Al 0.000 0.000 10.497", "Al 1.410 1.995 11.898", "Al 0.000 0.000 13.337", "Al 1.410 1.995 14.711", "Al 0.000 0.000 16.189", "Ag 1.410 1.995 17.468", "Ag 2.821 3.990 19.049", "Ag 4.232 5.984 20.428"]}, "with the buried layer": {"top_atoms_ang": ["Al 0.000 0.000 13.310", "Al 1.410 1.995 14.739", "Ag 0.000 0.000 16.267", "Al 1.410 1.995 17.579"]}}, "run_times": ["r²SCAN+rVV10 relaxation of a bulk metal in the DFT code, 2 runs (1 atoms): 7 to 8 s each on 8 vCPUs (AMD EPYC).", "r²SCAN+rVV10 relaxation of a clean slab (11 atoms): 31 s on 16 vCPUs (AMD EPYC).", "r²SCAN+rVV10 relaxation of whole layers, with the search for lower states, in the DFT code, 17 runs (12 to 14 atoms): 88 to 517 s each on 8 vCPUs (AMD EPYC, AMD EPYC 9755, Intel Xeon).", "r²SCAN+rVV10 relaxation of whole layers from a shifted start, with no symmetry, in the DFT code, 5 runs (12 to 14 atoms): 35 to 152 s each on 8 vCPUs (AMD EPYC, AMD EPYC 9755).", "PBEsol relaxation of a bulk metal in the DFT code, 2 runs (1 atoms): 5 to 8 s each on 8 vCPUs (AMD EPYC).", "PBEsol relaxation of a clean slab (11 atoms): 8 s on 16 vCPUs (AMD EPYC).", "PBEsol relaxation of whole layers, with the search for lower states, in the DFT code, 4 runs (12 to 14 atoms): 45 to 113 s each on 8 vCPUs (AMD EPYC).", "PBEsol relaxation of whole layers from a shifted start, with no symmetry, in the DFT code, 4 runs (12 to 14 atoms): 24 to 58 s each on 8 vCPUs (AMD EPYC).", "rev-vdW-DF2 relaxation of a bulk metal in the DFT code, 2 runs (1 atoms): 6 s each on 8 vCPUs (AMD EPYC).", "rev-vdW-DF2 relaxation of a clean slab (11 atoms): 10 s on 16 vCPUs (AMD EPYC).", "rev-vdW-DF2 relaxation of whole layers, with the search for lower states, in the DFT code, 4 runs (12 to 14 atoms): 52 to 96 s each on 8 vCPUs (AMD EPYC).", "rev-vdW-DF2 relaxation of whole layers from a shifted start, with no symmetry, in the DFT code, 4 runs (12 to 14 atoms): 28 to 61 s each on 8 vCPUs (AMD EPYC).", "RPBE relaxation of a bulk metal in the DFT code, 2 runs (1 atoms): 6 to 8 s each on 8 vCPUs (AMD EPYC).", "RPBE relaxation of a clean slab (11 atoms): 8 s on 16 vCPUs (AMD EPYC).", "RPBE relaxation of whole layers, with the search for lower states, in the DFT code, 4 runs (12 to 14 atoms): 45 to 79 s each on 8 vCPUs (AMD EPYC).", "RPBE relaxation of whole layers from a shifted start, with no symmetry, in the DFT code, 4 runs (12 to 14 atoms): 33 to 43 s each on 8 vCPUs (AMD EPYC).", "r²SCAN+rVV10 single point of a clean slab, with the search for lower states, in the DFT code (11 atoms): 29 s on 16 vCPUs (AMD EPYC).", "r²SCAN+rVV10 states of a free atom in the DFT code (1 atoms): 28 s on 8 vCPUs (AMD EPYC).", "PBEsol single point of a clean slab, with the search for lower states, in the DFT code (11 atoms): 23 s on 16 vCPUs (AMD EPYC).", "PBEsol states of a free atom in the DFT code (1 atoms): 9 s on 8 vCPUs (AMD EPYC).", "rev-vdW-DF2 single point of a clean slab, with the search for lower states, in the DFT code (11 atoms): 26 s on 16 vCPUs (AMD EPYC).", "rev-vdW-DF2 states of a free atom in the DFT code (1 atoms): 23 s on 8 vCPUs (AMD EPYC).", "RPBE single point of a clean slab, with the search for lower states, in the DFT code (11 atoms): 24 s on 16 vCPUs (AMD EPYC).", "RPBE states of a free atom in the DFT code (1 atoms): 10 s on 8 vCPUs (AMD EPYC)."]}